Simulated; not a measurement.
{"series": "Adsorption of the compounds MCl4 on hydroxylated monoclinic ZrO₂(-111), with 4.5 bridging OH per nm², beyond DFT", "what_changes": "the central atom M", "about": "These values are gathered from the members' own records, and the series may have further members that aren't given here. A pair of members is compared in the methods that have both. The methods disagree on it if two put it in opposite orders, each by more than any stated margin, and it's otherwise too close to tell if one is within that margin. Signs are counted likewise. A percentage is null where the mean size is within the margin. Agreement between methods doesn't show that they're right.", "quantities": [{"quantity": "adsorption energy, in eV", "methods_and_checks": ["Plane-wave PAW DFT, with one adsorbate in a periodic slab's cell. A learned potential proposed the poses, r²SCAN+rVV10 relaxed the best, and the other functionals took its lowest structure, which they relaxed again on metals and left as it was elsewhere, so another form may be lower in them. Each value is for the lowest structure found in which the adsorbate stays whole, counted from the clean slab and the free adsorbate, and is negative for binding. A member that reacted in every start, or in effect in its lowest structure, is missing. Reactions weren't searched for and no barrier was calculated, so a member with no remark on a lower product may be only metastable too. Members can also differ in their cell, as each one's coverage shows, and unlike surfaces in their slab's thickness and in how fully they're ended. The methods beyond DFT are single points on r²SCAN+rVV10's structures. The RPA takes the whole slab and PBEsol's orbitals, and rSE adds renormalised single excitations. A CCSD(T)-corrected value is RPA+rSE's on the slab, or failing that r²SCAN+rVV10's, plus CCSD(T)'s difference from it on a capped cluster."], "members": [{"member": "SiCl4", "note": "0.8 per nm²; Cl bonded to the surface's Zr at 2.67 Å, hydrogen-bonded, with 1 Si–Cl bond much stretched, with 1 Zr–O bond of the slab opened; in r²SCAN+rVV10 its class is unchecked against measurements; its own record has a doubt; in RPA+rSE its class is unchecked against measurements", "RPA+rSE": -2.01, "RPA": -1.91, "r²SCAN+rVV10": -2.27, "rev-vdW-DF2": -1.88, "RPBE-D3": -1.59, "HSE06-D3": -2.68, "ωB97M-V": -2.42}, {"member": "TiCl4", "note": "0.8 per nm²; Ti bonded to the surface's O at 1.94 Å, hydrogen-bonded, with 1 Zr–O bond of the slab opened; in r²SCAN+rVV10 its class is unchecked against measurements; in RPA+rSE its class is unchecked against measurements", "RPA+rSE": -2.84, "RPA": -2.61, "r²SCAN+rVV10": -2.87, "rev-vdW-DF2": -2.38, "RPBE-D3": -2.16, "HSE06-D3": -3.32, "ωB97M-V": -3.04}, {"member": "HfCl4", "note": "0.8 per nm²; Hf bonded to the surface's O at 2.10 Å, hydrogen-bonded, with 1 Zr–O bond of the slab opened; in r²SCAN+rVV10 its class is unchecked against measurements; in RPA+rSE its class is unchecked against measurements", "RPA+rSE": -3.32, "RPA": -3.26, "r²SCAN+rVV10": -3.46, "rev-vdW-DF2": -2.94, "RPBE-D3": -2.65, "HSE06-D3": -3.88, "ωB97M-V": -3.7}], "agreement": {"margin": 0.05, "all methods": {"on_each_member's_sign": {"agree": 3, "disagree": 0}, "on_each_pair's_order": {"agree": 3, "disagree": 0}}, "RPA against RPA+rSE": {"on_each_member's_sign": {"agree": 3, "disagree": 0}, "on_each_pair's_order": {"agree": 3, "disagree": 0}, "mean_difference": 0.13, "mean_absolute_difference_as_percent_of_the_mean_size": 4.8, "mean_absolute_difference_in_changes_between_members_as_percent_of_their_mean_size": 13.0}, "r²SCAN+rVV10 against RPA+rSE": {"on_each_member's_sign": {"agree": 3, "disagree": 0}, "on_each_pair's_order": {"agree": 3, "disagree": 0}, "mean_difference": -0.143, "mean_absolute_difference_as_percent_of_the_mean_size": 5.3, "mean_absolute_difference_in_changes_between_members_as_percent_of_their_mean_size": 17.6}, "rev-vdW-DF2 against RPA+rSE": {"on_each_member's_sign": {"agree": 3, "disagree": 0}, "on_each_pair's_order": {"agree": 3, "disagree": 0}, "mean_difference": 0.323, "mean_absolute_difference_as_percent_of_the_mean_size": 11.9, "mean_absolute_difference_in_changes_between_members_as_percent_of_their_mean_size": 25.2}, "RPBE-D3 against RPA+rSE": {"on_each_member's_sign": {"agree": 3, "disagree": 0}, "on_each_pair's_order": {"agree": 3, "disagree": 0}, "mean_difference": 0.59, "mean_absolute_difference_as_percent_of_the_mean_size": 21.7, "mean_absolute_difference_in_changes_between_members_as_percent_of_their_mean_size": 19.8}, "HSE06-D3 against RPA+rSE": {"on_each_member's_sign": {"agree": 3, "disagree": 0}, "on_each_pair's_order": {"agree": 3, "disagree": 0}, "mean_difference": -0.57, "mean_absolute_difference_as_percent_of_the_mean_size": 20.9, "mean_absolute_difference_in_changes_between_members_as_percent_of_their_mean_size": 14.5}, "ωB97M-V against RPA+rSE": {"on_each_member's_sign": {"agree": 3, "disagree": 0}, "on_each_pair's_order": {"agree": 3, "disagree": 0}, "mean_difference": -0.33, "mean_absolute_difference_as_percent_of_the_mean_size": 12.1, "mean_absolute_difference_in_changes_between_members_as_percent_of_their_mean_size": 16.0}}}]}